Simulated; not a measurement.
{"material": "amorphous As₂₅Se₇₅", "family": "chalcogenide glasses", "design": {"Ge": 0, "As": 25, "Sb": 0, "Si": 0, "Ga": 0, "chalcogens": {"Se": 100}}, "nominal_atomic_percent": {"As": 25, "Se": 75.0}, "method": "One small cell of this glass, which a learned potential quenched from the melt. r²SCAN-D3 in the DFT code relaxed the atoms without spin, in a cell whose volume the potential had set, and HSE06 was run on the result. A gap lies between a cell's highest filled and lowest empty levels at Γ. The gap without tail states leaves about four orbitals per hundred atoms out of each band. The formation energy is from the elements' crystals, with no correction. The quench is many orders of magnitude faster than any real melt's, and the glass has no hydrogen or pores, so a deposited film may be denser or lighter. This composition may crystallise or unmix when it is really melted. In tests r²SCAN-D3 lowered the potential's resting cells by 20 to 75 meV/atom, so the potential's structures are approximate.", "check_against_measurements": "None of these values has been checked against measurements.", "atoms_in_the_cell": {"As": 20, "Se": 60}, "shows_crystalline_order": false, "formation_energy_ev_per_atom": 0.035, "r2scan_gap_ev": 0.163, "r2scan_gap_without_tail_states_ev": 1.526, "hse06_gap_ev": 0.262, "hse06_gap_without_tail_states_ev": 2.058, "relaxation": {"converged": true, "steps": 33, "energy_change_ev": -4.339, "largest_force_left_ev_per_angstrom": 0.046}, "structure_from_the_learned_potential": {"cubic_cell_side_angstrom": 13.508, "positions_angstrom": {"As": [[12.009, 5.647, 9.702], [13.256, 7.912, 5.223], [8.164, 1.411, 1.827], [9.383, 10.337, 3.366], [0.302, 8.18, 1.972], [5.706, 3.088, 9.015], [7.264, 6.939, 12.8], [1.825, 0.159, 8.195], [3.07, 5.795, 2.818], [3.227, 9.125, 5.925], [6.085, 10.713, 7.191], [5.682, 2.593, 13.217], [10.826, 1.615, 7.858], [2.571, 4.381, 12.819], [3.064, 11.569, 11.999], [4.532, 4.173, 5.695], [5.332, 8.309, 0.119], [0.696, 2.063, 1.56], [6.327, 5.591, 4.683], [8.92, 12.523, 6.955]], "Se": [[8.426, 0.128, 13.26], [7.358, 11.669, 3.451], [6.043, 6.049, 10.914], [13.405, 5.695, 7.118], [8.431, 10.175, 7.287], [3.374, 2.116, 12.58], [0.967, 11.901, 6.757], [7.351, 4.117, 10.444], [0.38, 4.088, 0.291], [10.753, 3.968, 1.793], [5.083, 5.105, 7.854], [11.593, 8.208, 0.387], [10.117, 13.091, 8.957], [0.756, 3.146, 3.72], [2.156, 1.691, 4.931], [2.185, 12.484, 1.718], [7.549, 2.216, 7.7], [10.935, 8.222, 5.853], [2.188, 10.227, 7.832], [1.024, 12.59, 12.755], [2.83, 8.159, 2.488], [11.745, 9.325, 9.194], [4.046, 0.172, 7.279], [10.124, 7.017, 1.717], [10.912, 12.098, 5.637], [13.219, 9.817, 3.614], [5.793, 9.92, 3.533], [5.474, 5.652, 2.442], [12.063, 0.598, 6.009], [12.057, 10.376, 11.282], [1.169, 2.182, 7.035], [8.114, 8.96, 11.792], [2.879, 5.853, 5.24], [5.929, 11.178, 9.558], [0.419, 6.572, 10.871], [10.467, 7.505, 9.948], [6.531, 0.648, 12.012], [4.116, 11.746, 0.681], [10.007, 6.099, 5.604], [8.713, 3.555, 0.782], [10.795, 4.622, 11.577], [5.18, 8.487, 7.205], [10.239, 11.613, 1.46], [5.765, 1.593, 1.882], [1.823, 4.725, 10.516], [8.279, 8.442, 2.289], [6.783, 1.984, 5.496], [3.984, 11.024, 4.601], [13.315, 12.246, 10.671], [4.924, 13.308, 9.441], [11.823, 1.42, 1.741], [12.658, 2.224, 9.342], [12.267, 12.522, 2.182], [6.503, 10.296, 12.934], [11.231, 2.347, 11.246], [7.936, 3.776, 4.484], [11.691, 4.491, 6.16], [3.985, 8.092, 11.62], [13.138, 6.358, 3.394], [2.113, 9.381, 12.285]]}}, "structure_relaxed_by_dft": {"cubic_cell_side_angstrom": 13.508, "positions_angstrom": {"As": [[11.991, 5.086, 10.272], [13.332, 7.452, 5.591], [8.467, 0.653, 1.738], [8.997, 9.966, 3.288], [0.077, 8.346, 2.028], [6.198, 3.338, 8.71], [7.167, 7.198, 12.701], [2.204, 0.899, 7.987], [2.665, 5.971, 2.964], [3.002, 9.497, 5.934], [6.052, 10.85, 7.292], [6.107, 2.899, 13.482], [10.739, 1.364, 8.783], [2.918, 4.68, 12.722], [2.483, 11.846, 11.527], [4.652, 4.377, 5.595], [4.977, 8.313, 13.333], [1.287, 2.183, 1.227], [6.149, 5.884, 4.329], [8.877, 12.316, 7.14]], "Se": [[8.247, 13.173, 13.074], [7.136, 11.528, 3.564], [5.93, 5.914, 11.064], [12.921, 5.48, 6.955], [8.289, 10.027, 7.612], [3.839, 2.437, 12.61], [0.962, 12.537, 6.983], [7.671, 4.463, 10.292], [0.808, 4.398, 0.41], [11.109, 3.147, 2.652], [5.578, 5.359, 7.595], [10.597, 7.061, 13.264], [9.716, 12.783, 9.357], [2.97, 2.743, 2.974], [2.39, 1.086, 4.48], [2.339, 12.734, 1.664], [8.097, 2.564, 7.367], [11.181, 8.349, 6.259], [1.986, 10.642, 7.865], [0.454, 12.361, 12.681], [2.457, 8.349, 2.451], [11.668, 8.844, 9.515], [4.454, 0.552, 7.214], [9.962, 6.919, 1.991], [11.009, 12.107, 6.062], [12.903, 10.181, 3.461], [5.133, 10.349, 3.045], [4.995, 5.633, 2.204], [11.225, 0.917, 6.379], [11.718, 9.716, 11.733], [1.4, 2.356, 6.271], [7.764, 9.308, 11.637], [2.988, 6.124, 5.361], [5.296, 11.294, 9.565], [0.516, 6.407, 10.686], [10.41, 6.923, 9.783], [7.601, 1.667, 11.969], [3.843, 12.548, 13.48], [9.674, 6.69, 5.684], [9.613, 2.655, 0.897], [11.077, 4.525, 12.374], [5.034, 8.722, 6.949], [9.955, 10.672, 1.19], [6.171, 1.396, 1.851], [2.036, 4.644, 10.457], [7.865, 8.094, 2.272], [7.231, 2.347, 5.208], [3.725, 11.398, 4.582], [12.447, 11.907, 10.903], [5.444, 0.116, 9.316], [12.864, 1.597, 2.631], [12.814, 1.275, 10.046], [11.92, 11.703, 1.984], [6.214, 10.406, 13.082], [11.569, 1.925, 11.915], [7.962, 4.285, 4.063], [11.019, 4.647, 5.992], [3.815, 8.301, 11.201], [12.975, 6.457, 3.454], [2.025, 9.533, 12.08]]}}, "run_times": ["a learned potential's quench at 0.5 K/ps in LAMMPS, 4 melts to a run, 4 runs (400 atoms): 5,853 to 6,285 s each on 4 vCPUs (AMD EPYC).", "a learned potential's quench of 6 small cells in LAMMPS (80 atoms): 304 s on 4 vCPUs (AMD EPYC).", "r²SCAN-D3 relaxation, 6 runs (80 atoms): 228 to 1,206 s each on 16 vCPUs (AMD EPYC, Intel Xeon).", "r²SCAN-D3 single point, 6 runs (80 atoms): 14 to 18 s each on 16 vCPUs (AMD EPYC, Intel Xeon).", "HSE06 single point, 6 runs (80 atoms): 32 to 50 s each on 16 vCPUs (AMD EPYC)."]}